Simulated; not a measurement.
{"subject": "Diffusion of Be along the Σ5 (210)[001] symmetric tilt boundary of Rh (fcc)", "series": ["Solutes and the host's own atoms diffusing along the Σ5 (210)[001] symmetric tilt boundary of Rh (fcc), in which the moving element changes", "Diffusion of Be along grain boundaries of Rh (fcc), in which the boundary changes", "Diffusion of Be along the Σ5 (210)[001] symmetric tilt boundary of metals, in which the host changes"], "method": "Plane-wave PAW r²SCAN, at a cutoff of 450 eV, with no spin–orbit coupling, zero-point energy, tunnelling or entropy. The periodic cell has 150 sites and one defect, 8.5 Å from its images. Its size is fixed, as are the atoms at its second boundary, 13.1 Å away. The perfect crystal's cell has 108 sites, and meshes that are about as dense. A learned potential proposed the defect's forms and the hops between them, some of several atoms at once, within about 4.5 Å of the boundary. An optimiser of ours then relaxed on r²SCAN's forces the forms that might be lowest, and the forms and saddles of the lowest routes, aiming at 0.03 eV/Å, on 5 k-points and with a Gaussian smearing of 0.25 eV. Those runs had no spin. Hops in which atoms pass from site to site in a ring round the cell were left out. Each relaxed hop was traced from end to end, in steps that move no atom by more than about 1 Å, so a short one may have no points but its ends and its top. No frequencies were calculated. Each energy is a single point on 25 k-points, with a search for lower electronic states, extrapolated from a smearing of 0.15 eV. There the program solves a few k-points and interpolates to the rest, and the search's trials take a coarser mesh. The other methods are such single points on r²SCAN's deciding structures, on 25 k-points, scaled to their own volume of Rh: PBEsol (360 eV, lengths × 0.9943) and RPBE (360 eV, lengths × 1.0142). Lengths, charges and moments are r²SCAN's. A route is a chain of hops that carries Be on without end, at least partly along the named direction, and its migration barrier is its highest point over that defect's lowest form. A guest and its vacancy or extra atom travel together, within about half the cell's width, so routes on which they part are left out. Each activation energy counts from the lowest state in its own cell, so where the boundary binds the mover it can have a higher one than the crystal and still carry more. An activation energy adds the cost of forming that defect from the lowest state of Be in the same cell, with the host's atoms taken from or given to the perfect crystal.", "known_errors": "In random cases without a gap, a second search, twice as hard and on another potential, changed the easiest direction's value by 0.03 eV on average (2% of the mean value), and by over 0.1 eV in 4 of 32, and the other direction's by 0.02 eV on average (1% of the mean value), and by over 0.1 eV in 3 of 32. In tests, mostly of metals' grain boundaries, a new search in a cell of about twice the area changed the easiest direction's value by 0.15 eV on average (8% of the mean value), and by over 0.1 eV in 7 of 12, and the other direction's by 0.13 eV on average (6% of the mean value), and by over 0.1 eV in 3 of 11. One ordered boundary or interface at 0 K isn't a real one, which is more disordered and has many routes.", "lab_check": "This sort missed its lab check, of activation energies in metals. Differences between guests in one metal were off by 0.41 eV, or 148% of their measured size. Differences between metals' self-diffusion were off by 0.50 eV, or 54% of their measured size. Most guests' measurements are of the triple product, which includes segregation, and were compared with the route's top over the guest in the perfect crystal. The median of three of our higher-energy boundaries stood for a polycrystal. Each was taken in its easiest direction, though a real polycrystal needs the harder ones too.", "clean_boundary": {"method": "r²SCAN", "crystal": "fcc", "sigma": 5, "disorientation_deg": 36.87, "energy_J_m2": 1.457, "excess_volume_A": 0.38, "work_of_separation_J_m2": 4.15, "roomiest_hole_radius_A": 2.2, "roomiest_hole_radius_in_the_bulk_A": 1.9, "repeat_in_coincidence_cells": 1, "found_by": "A search of 1,798 trials on interatomic potentials, ranked by the learned PET-MAD, varied the grains' slide, the boundary's number of atoms and its repeat, at the crystal's composition. r²SCAN relaxed the lowest candidates, and this is the lowest of those that ended soundly, or the simplest that ties with it."}, "in_the_perfect_crystal": [{"defect": "Be on a site", "searched": {"PET-MAD": {"starts": 5, "forms": 1}, "r²SCAN": {"forms": 1}}, "forms": [{"form": "A", "Be": {"neighbours_A": {"Rh": [2.65, 2.65, 2.65, 2.65, 2.65, 2.65, 2.65, 2.65, 2.65, 2.65, 2.65, 2.65]}, "next_atom_beyond_those_A": 3.79, "Voronoi_volume_A3": 13.1, "from_the_nearest_Rh_site_A": 0.0, "Bader_charge_e": 1.5}, "over_the_lowest_form_eV": {"r²SCAN": 0.0}}], "lowest_form_over_the_lowest_state_of_Be_here_eV": {"r²SCAN": 0.0, "PBEsol": 0.0, "RPBE": 0.0}}, {"defect": "Be in place of Rh, with one Rh vacancy", "searched": {"PET-MAD": {"starts": 20, "forms": 5, "paths": 11}, "r²SCAN": {"forms": 4, "paths": 2}}, "forms": [{"form": "A", "Be": {"neighbours_A": {"Rh": [2.65, 2.65, 2.65, 2.65, 2.65, 2.65, 2.65, 2.65, 2.65, 2.65, 2.65, 2.65]}, "next_atom_beyond_those_A": 3.79, "Voronoi_volume_A3": 13.2, "from_the_nearest_Rh_site_A": 0.0, "Bader_charge_e": 1.5}, "emptiest_Rh_site_before_it_was_emptied": {"neighbours_A": {"Rh": [2.69, 2.69, 2.69, 2.69, 2.69, 2.69, 2.69, 2.69, 2.69, 2.69, 2.69, 2.69]}, "next_atom_beyond_those_A": 3.8, "Voronoi_volume_A3": 13.7}, "nearest_atom_to_that_site_now_A": 2.64, "Be_to_that_A": 7.11, "over_the_lowest_form_eV": {"r²SCAN": 0.0}}, {"form": "B", "Be": {"neighbours_A": {"Rh": [2.63, 2.63, 2.63, 2.63, 2.64, 2.65, 2.65, 2.65, 2.65, 2.66, 2.69, 2.69]}, "next_atom_beyond_those_A": 3.78, "Voronoi_volume_A3": 13.2, "from_the_nearest_Rh_site_A": 0.02, "Bader_charge_e": 1.49}, "emptiest_Rh_site_before_it_was_emptied": {"neighbours_A": {"Rh": [2.69, 2.69, 2.69, 2.69, 2.69, 2.69, 2.69, 2.69, 2.69, 2.69, 2.69, 2.69]}, "next_atom_beyond_those_A": 3.8, "Voronoi_volume_A3": 13.7}, "nearest_atom_to_that_site_now_A": 2.64, "Be_to_that_A": 4.68, "over_the_lowest_form_eV": {"r²SCAN": 0.04}}, {"form": "C", "Be": {"neighbours_A": {"Rh": [2.59, 2.62, 2.62, 2.62, 2.62, 2.63, 2.64, 2.65, 2.65, 2.66, 2.66]}, "next_atom_beyond_those_A": 3.75, "Voronoi_volume_A3": 13.8, "from_the_nearest_Rh_site_A": 0.06, "Bader_charge_e": 1.48}, "emptiest_Rh_site_before_it_was_emptied": {"neighbours_A": {"Rh": [2.69, 2.69, 2.69, 2.69, 2.69, 2.69, 2.69, 2.69, 2.69, 2.69, 2.69, 2.69]}, "next_atom_beyond_those_A": 3.8, "Voronoi_volume_A3": 13.7}, "nearest_atom_to_that_site_now_A": 2.62, "Be_to_that_A": 2.75, "over_the_lowest_form_eV": {"r²SCAN": 0.12}}], "lowest_form_over_the_lowest_state_of_Be_here_eV": {"r²SCAN": 1.79, "PBEsol": 2.04, "RPBE": 1.68}, "main_hops": [{"hop": 1, "between_forms": ["C", "C"], "atoms_that_move_A": [["Be", 2.81]], "Be_at_the_top": {"neighbours_A": {"Rh": [2.3, 2.3, 2.3, 2.3]}, "next_atom_beyond_those_A": 2.93, "Voronoi_volume_A3": 16.0, "Bader_charge_e": 1.59}, "top_over_its_two_ends_eV": {"r²SCAN": [0.33, 0.33]}, "top_over_the_lowest_form_eV": {"r²SCAN": 0.45}}, {"hop": 2, "between_forms": ["C", "C"], "atoms_that_move_A": [["Rh", 2.55]], "Rh_at_the_top": {"neighbours_A": {"Be": [2.24], "Rh": [2.41, 2.52, 2.66, 2.66, 2.77]}, "next_atom_beyond_those_A": 3.12, "Voronoi_volume_A3": 17.0, "Bader_charge_e": -0.34}, "top_over_its_two_ends_eV": {"r²SCAN": [1.09, 1.09]}, "top_over_the_lowest_form_eV": {"r²SCAN": 1.21}}], "lowest_route_in_any_direction": {"hops_in_a_repeat": 4, "repeat_A": 2.69, "highest_hop": 2, "migration_barrier_eV": {"r²SCAN": 1.21, "PBEsol": 1.32, "RPBE": 1.1}}}, {"defect": "Be as an interstitial, or on a site beside an interstitial Rh atom", "searched": {"PET-MAD": {"starts": 39, "forms": 4, "paths": 25}, "r²SCAN": {"forms": 1, "paths": 1}}, "forms": [{"form": "A", "Be": {"neighbours_A": {"Rh": [2.08, 2.08, 2.08, 2.08, 2.08, 2.08]}, "next_atom_beyond_those_A": 3.3, "Voronoi_volume_A3": 8.9, "from_the_nearest_Rh_site_A": 1.9, "Bader_charge_e": 1.55}, "over_the_lowest_form_eV": {"r²SCAN": 0.0}}], "lowest_form_over_the_lowest_state_of_Be_here_eV": {"r²SCAN": 1.32, "PBEsol": 1.51, "RPBE": 1.21}, "main_hops": [{"hop": 1, "between_forms": ["A", "A"], "atoms_that_move_A": [["Be", 2.69]], "Be_at_the_top": {"neighbours_A": {"Rh": [1.86, 1.86]}, "next_atom_beyond_those_A": 2.19, "Voronoi_volume_A3": 9.9, "Bader_charge_e": 1.54}, "top_over_its_two_ends_eV": {"r²SCAN": [2.32, 2.32]}, "top_over_the_lowest_form_eV": {"r²SCAN": 2.32}}], "lowest_route_in_any_direction": {"hops_in_a_repeat": 1, "repeat_A": 2.69, "highest_hop": 1, "migration_barrier_eV": {"r²SCAN": 2.32, "PBEsol": 2.37, "RPBE": 2.13}}}], "at_the_boundary": [{"defect": "Be on a site", "searched": {"PET-MAD": {"starts": 27, "forms": 11}, "r²SCAN": {"forms": 2}}, "forms": [{"form": "A", "Be": {"height_A": 1.27, "neighbours_A": {"Rh": [2.28, 2.4, 2.43, 2.43, 2.54, 2.58, 2.59, 2.8, 2.8, 2.91]}, "next_atom_beyond_those_A": 3.48, "Voronoi_volume_A3": 12.9, "from_the_nearest_Rh_site_A": 0.13, "Bader_charge_e": 1.52}, "over_the_lowest_form_eV": {"r²SCAN": 0.0}}, {"form": "B", "Be": {"height_A": 1.35, "neighbours_A": {"Rh": [2.28, 2.4, 2.44, 2.44, 2.57, 2.58, 2.58, 2.81, 2.87, 2.87]}, "next_atom_beyond_those_A": 3.49, "Voronoi_volume_A3": 13.1, "from_the_nearest_Rh_site_A": 0.13, "Bader_charge_e": 1.52}, "over_the_lowest_form_eV": {"r²SCAN": 0.01}}], "lowest_form_over_the_lowest_state_of_Be_here_eV": {"r²SCAN": 0.62, "PBEsol": 0.65, "RPBE": 0.61}}, {"defect": "Be in place of Rh, with one Rh vacancy", "not_calculated": "The learned potential put this defect's forms, and any routes that it found, over 1 eV above another's."}, {"defect": "Be as an interstitial, or on a site beside an interstitial Rh atom", "searched": {"PET-MAD": {"starts": 155, "forms": 26, "paths": 206}, "r²SCAN": {"forms": 4, "paths": 6, "further_tops_looked_at": 6}}, "forms": [{"form": "A", "Be": {"height_A": 0.05, "neighbours_A": {"Rh": [2.21, 2.21, 2.37, 2.37, 2.37, 2.39, 2.39, 2.65, 2.66]}, "next_atom_beyond_those_A": 3.11, "Voronoi_volume_A3": 10.8, "from_the_nearest_Rh_site_A": 2.1, "Bader_charge_e": 1.58}, "over_the_lowest_form_eV": {"r²SCAN": 0.0}}, {"form": "B", "Be": {"height_A": 1.37, "neighbours_A": {"Rh": [2.29, 2.32, 2.39, 2.47, 2.48, 2.52, 2.56, 2.8]}, "next_atom_beyond_those_A": 2.9, "Voronoi_volume_A3": 12.7, "from_the_nearest_Rh_site_A": 0.23, "Bader_charge_e": 1.55}, "Rh_atom_farthest_off_a_site": {"height_A": 0.25, "neighbours_A": {"Be": [2.32], "Rh": [2.33, 2.45, 2.45, 2.52, 2.53, 2.58, 2.67, 2.79, 2.83]}, "next_atom_beyond_those_A": 3.3, "Voronoi_volume_A3": 12.3, "from_the_nearest_Rh_site_A": 1.99}, "Be_to_that_A": 2.32, "host_atoms_well_off_their_sites": 1, "over_the_lowest_form_eV": {"r²SCAN": 1.45}}, {"form": "C", "Be": {"height_A": 0.03, "neighbours_A": {"Rh": [2.23, 2.24, 2.25, 2.26, 2.27, 2.27]}, "next_atom_beyond_those_A": 3.29, "Voronoi_volume_A3": 12.4, "from_the_nearest_Rh_site_A": 1.84, "Bader_charge_e": 1.56}, "host_atoms_well_off_their_sites": 2, "over_the_lowest_form_eV": {"r²SCAN": 1.46}}], "lowest_form_over_the_lowest_state_of_Be_here_eV": {"r²SCAN": 0.0, "PBEsol": 0.0, "RPBE": 0.0}, "main_hops": [{"hop": 1, "between_forms": ["A", "B"], "atoms_that_move_A": [["Be", 2.3], ["Rh", 2.08]], "Be_at_the_top": {"height_A": 0.76, "neighbours_A": {"Rh": [2.18, 2.24, 2.31, 2.32, 2.4, 2.6, 2.64]}, "next_atom_beyond_those_A": 3.0, "Voronoi_volume_A3": 12.4, "Bader_charge_e": 1.57}, "top_over_its_two_ends_eV": {"r²SCAN": [1.71, 0.26]}, "top_over_the_lowest_form_eV": {"r²SCAN": 1.71}}, {"hop": 2, "between_forms": ["C", "one that isn't listed"], "atoms_that_move_A": [["Be", 2.07]], "Be_at_the_top": {"height_A": 0.04, "neighbours_A": {"Rh": [2.08, 2.09, 2.28, 2.28]}, "next_atom_beyond_those_A": 2.88, "Voronoi_volume_A3": 12.6, "Bader_charge_e": 1.57}, "top_over_the_lowest_form_eV": {"r²SCAN": 1.88}}, {"hop": 3, "between_forms": ["C", "B"], "atoms_that_move_A": [["Be", 1.96], ["Rh", 1.58]], "Be_at_the_top": {"height_A": 1.01, "neighbours_A": {"Rh": [2.1, 2.18, 2.18, 2.46, 2.46, 2.49, 2.49]}, "next_atom_beyond_those_A": 3.13, "Voronoi_volume_A3": 12.0, "Bader_charge_e": 1.57}, "top_over_its_two_ends_eV": {"r²SCAN": [0.5, 0.51]}, "top_over_the_lowest_form_eV": {"r²SCAN": 1.96}}], "lowest_route_along_[001]": {"hops_in_a_repeat": 3, "repeat_A": {"[001]": 3.8, "[1-20]": 0.0}, "highest_hop": 1, "migration_barrier_eV": {"r²SCAN": 1.71, "PBEsol": 1.84, "RPBE": 1.59}}, "lowest_route_along_[1-20]": {"hops_in_a_repeat": 4, "repeat_A": {"[001]": 1.9, "[1-20]": 4.25}, "highest_hop": 3, "migration_barrier_eV": {"r²SCAN": 1.96, "PBEsol": 2.18, "RPBE": 1.85}}}], "result": {"in the perfect crystal": {"carried_in_r²SCAN_by": "Be in place of Rh, with one Rh vacancy", "activation_energy_eV": {"r²SCAN": 3.01, "PBEsol": 3.36, "RPBE": 2.78}}, "along [001]": {"carried_in_r²SCAN_by": "Be as an interstitial, or on a site beside an interstitial Rh atom", "activation_energy_eV": {"r²SCAN": 1.71, "PBEsol": 1.84, "RPBE": 1.59}}, "along [1-20]": {"carried_in_r²SCAN_by": "Be as an interstitial, or on a site beside an interstitial Rh atom", "activation_energy_eV": {"r²SCAN": 1.96, "PBEsol": 2.18, "RPBE": 1.85}}, "segregation_energy_eV_negative_if_bound": {"r²SCAN": -1.17, "PBEsol": -1.27, "RPBE": -1.13}, "easiest_top_over_the_lowest_state_in_the_perfect_crystal_eV": {"r²SCAN": 0.54, "PBEsol": 0.57, "RPBE": 0.46}, "easiest_direction_less_the_perfect_crystal_eV": {"r²SCAN": -1.3, "PBEsol": -1.52, "RPBE": -1.19}, "agreement": "The methods agree on the sign. In r²SCAN, PBEsol and RPBE the activation energy is lower along the boundary. They span 0.33 eV, or 22% of the largest.", "with_the_segregation_energy_counted": {"about": "That difference plus the segregation energy is the change in the activation energy of the flux of Be, while it's dilute and in equilibrium with the perfect crystal. A strongly bound one soon fills its sites, and then gains less.", "easiest_direction_less_the_perfect_crystal_eV": {"r²SCAN": -2.46, "PBEsol": -2.79, "RPBE": -2.32}, "agreement": "The methods agree on the sign. In r²SCAN, PBEsol and RPBE that flux has a lower activation energy along the boundary. They span 0.47 eV, or 17% of the largest."}, "log10_rates": {"about": "The common logarithm of (kT/h) exp(−E/kT), per second, with that activation energy as E. The prefactor is assumed, and entropies and correlation are left out, so it may be off by a few powers of ten.", "at_100_C": {"easiest direction": {"r²SCAN": -10.2, "PBEsol": -12.0, "RPBE": -8.6, "spread": 3.4}, "perfect crystal": {"r²SCAN": -27.8, "PBEsol": -32.5, "RPBE": -24.7, "spread": 7.8}}, "at_400_C": {"easiest direction": {"r²SCAN": 0.3, "PBEsol": -0.6, "RPBE": 1.2, "spread": 1.8}, "perfect crystal": {"r²SCAN": -9.4, "PBEsol": -12.0, "RPBE": -7.7, "spread": 4.3}}}}, "structures": {"of": "Be as an interstitial, or on a site beside an interstitial Rh atom, at the boundary, relaxed in r²SCAN", "cell_A": [[9.5016, -4.2492, 0.0], [0.0, 8.4984, 0.0], [0.0, 0.0, 26.248]], "boundary_at_z_A": 13.12, "symbols": "Rh Rh Rh Rh Rh Rh Rh Rh Rh Rh Rh Rh Rh Rh Rh Rh Rh Rh Rh Rh Rh Rh Rh Rh Rh Rh Rh Rh Rh Rh Rh Rh Rh Rh Rh Rh Rh Rh Rh Rh Rh Rh Rh Rh Rh Rh Rh Rh Rh Rh Rh Rh Rh Rh Rh Rh Rh Rh Rh Rh Rh Rh Rh Rh Rh Rh Rh Rh Rh Rh Rh Rh Rh Rh Rh Rh Rh Rh Rh Rh Rh Rh Rh Rh Rh Rh Rh Rh Rh Rh Rh Rh Rh Rh Rh Rh Rh Rh Rh Rh Rh Rh Rh Rh Rh Rh Rh Rh Rh Rh Rh Rh Rh Rh Rh Rh Rh Rh Rh Rh Rh Rh Rh Rh Rh Rh Rh Rh Rh Rh Rh Rh Rh Rh Rh Rh Rh Rh Rh Rh Rh Rh Rh Rh Rh Rh Rh Rh Rh Rh Be", "lowest_form_A": [[0.95, 2.61, 1.15], [2.85, 0.88, 1.79], [2.85, 0.83, 24.38], [0.95, 2.54, 25.02], [0.95, 0.02, 26.21], [4.75, 2.61, 1.15], [6.65, 0.88, 1.79], [6.65, 0.83, 24.38], [4.75, 2.54, 25.02], [4.75, 0.02, 26.21], [2.85, 6.86, 1.15], [4.75, 5.13, 1.79], [4.75, 5.08, 24.38], [2.85, 6.79, 25.02], [2.85, 4.27, 26.21], [8.55, 2.61, 1.15], [10.45, 0.88, 1.79], [10.45, 0.83, 24.38], [8.55, 2.54, 25.02], [8.55, 0.02, 26.21], [6.65, 6.86, 1.15], [8.55, 5.13, 1.79], [8.55, 5.08, 24.38], [6.65, 6.79, 25.02], [6.65, 4.27, 26.21], [-0.95, 3.43, 2.69], [0.95, 1.71, 3.57], [2.85, 0.02, 4.37], [-0.95, 2.57, 5.24], [0.95, 0.87, 6.12], [0.95, 3.43, 6.9], [2.85, 1.73, 7.78], [0.95, 0.03, 8.66], [0.95, 2.6, 9.44], [2.87, 0.86, 10.32], [-0.95, 3.45, 11.16], [0.99, 1.69, 11.88], [0.94, 4.21, 13.09], [0.98, 1.64, 14.29], [-0.95, 3.41, 15.01], [2.87, 0.82, 15.84], [0.95, 2.55, 16.73], [-0.95, 4.24, 17.56], [2.85, 1.68, 18.38], [0.95, 3.38, 19.27], [0.95, 0.82, 20.05], [-0.95, 2.51, 20.93], [0.95, 4.22, 21.8], [0.95, 1.65, 22.59], [-0.95, 3.38, 23.48], [2.85, 3.43, 2.69], [4.75, 1.71, 3.57], [6.65, 0.02, 4.37], [2.85, 2.57, 5.24], [4.75, 0.87, 6.11], [4.75, 3.44, 6.9], [6.65, 1.74, 7.78], [4.76, 0.03, 8.65], [4.75, 2.6, 9.45], [6.65, 0.87, 10.33], [2.86, 3.42, 11.24], [4.75, 1.7, 11.9], [4.76, 4.24, 13.09], [4.75, 1.64, 14.27], [2.86, 3.37, 14.92], [6.65, 0.83, 15.84], [4.75, 2.54, 16.71], [2.85, 4.23, 17.52], [6.65, 1.69, 18.39], [4.75, 3.38, 19.26], [4.75, 0.82, 20.05], [2.85, 2.51, 20.93], [4.75, 4.22, 21.79], [4.75, 1.65, 22.59], [2.85, 3.38, 23.48], [0.95, 7.68, 2.69], [2.85, 5.96, 3.57], [4.75, 4.27, 4.37], [0.95, 6.82, 5.24], [2.85, 5.12, 6.11], [2.85, 7.68, 6.9], [4.75, 5.98, 7.78], [2.85, 4.28, 8.65], [2.85, 6.84, 9.45], [4.73, 5.11, 10.32], [0.96, 7.66, 11.24], [2.85, 5.95, 11.9], [2.85, 8.49, 13.09], [2.85, 5.89, 14.27], [0.96, 7.62, 14.92], [4.74, 5.07, 15.84], [2.85, 6.79, 16.71], [0.95, 8.48, 17.51], [4.75, 5.93, 18.38], [2.85, 7.63, 19.26], [2.85, 5.07, 20.05], [0.95, 6.77, 20.93], [2.85, 8.47, 21.8], [2.85, 5.9, 22.59], [0.95, 7.63, 23.48], [6.65, 3.43, 2.69], [8.55, 1.71, 3.57], [10.45, 0.02, 4.37], [6.65, 2.57, 5.24], [8.55, 0.88, 6.1], [8.55, 3.43, 6.9], [10.45, 1.74, 7.78], [8.55, 0.04, 8.61], [8.55, 2.6, 9.45], [10.45, 0.87, 10.33], [6.65, 3.41, 11.24], [8.55, 1.7, 11.9], [8.55, 4.22, 13.09], [8.55, 1.65, 14.27], [6.65, 3.37, 14.92], [10.45, 0.83, 15.84], [8.55, 2.54, 16.71], [6.65, 4.23, 17.51], [10.45, 1.69, 18.39], [8.55, 3.38, 19.26], [8.55, 0.82, 20.06], [6.65, 2.52, 20.93], [8.55, 4.22, 21.79], [8.55, 1.65, 22.59], [6.65, 3.38, 23.48], [4.75, 7.68, 2.69], [6.65, 5.96, 3.57], [8.55, 4.28, 4.37], [4.75, 6.82, 5.24], [6.65, 5.12, 6.12], [6.65, 7.68, 6.9], [8.55, 5.98, 7.78], [6.65, 4.28, 8.66], [6.65, 6.85, 9.44], [8.55, 5.12, 10.34], [4.75, 7.67, 11.24], [6.61, 5.94, 11.88], [6.67, 8.46, 13.09], [6.62, 5.89, 14.29], [4.74, 7.62, 14.92], [8.55, 5.07, 15.83], [6.65, 6.8, 16.73], [4.76, 8.48, 17.52], [8.55, 5.93, 18.38], [6.65, 7.63, 19.27], [6.65, 5.07, 20.05], [4.75, 6.76, 20.93], [6.65, 8.47, 21.8], [6.65, 5.9, 22.59], [4.75, 7.63, 23.48], [-0.95, 2.34, 13.07]], "top_of_the_easiest_route_A": [[0.95, 2.61, 1.15], [2.85, 0.88, 1.79], [2.85, 0.83, 24.38], [0.95, 2.54, 25.02], [0.95, 0.02, 26.21], [4.75, 2.61, 1.15], [6.65, 0.88, 1.79], [6.65, 0.83, 24.38], [4.75, 2.54, 25.02], [4.75, 0.02, 26.21], [2.85, 6.86, 1.15], [4.75, 5.13, 1.79], [4.75, 5.08, 24.38], [2.85, 6.79, 25.02], [2.85, 4.27, 26.21], [8.55, 2.61, 1.15], [10.45, 0.88, 1.79], [10.45, 0.83, 24.38], [8.55, 2.54, 25.02], [8.55, 0.02, 26.21], [6.65, 6.86, 1.15], [8.55, 5.13, 1.79], [8.55, 5.08, 24.38], [6.65, 6.79, 25.02], [6.65, 4.27, 26.21], [-0.94, 3.45, 2.69], [0.97, 1.73, 3.58], [2.87, 0.06, 4.37], [-0.92, 2.61, 5.24], [0.98, 0.93, 6.12], [0.99, 3.49, 6.92], [2.88, 1.8, 7.78], [0.98, 0.12, 8.69], [1.0, 2.67, 9.52], [2.92, 0.93, 10.24], [-0.95, 3.59, 11.18], [2.21, 1.86, 12.49], [0.87, 4.17, 13.08], [0.77, 1.54, 14.36], [-1.03, 3.3, 14.94], [2.81, 0.72, 15.84], [0.9, 2.46, 16.74], [-1.0, 4.16, 17.53], [2.81, 1.62, 18.39], [0.92, 3.32, 19.26], [0.92, 0.76, 20.05], [-0.97, 2.47, 20.94], [0.93, 4.19, 21.8], [0.94, 1.62, 22.59], [-0.96, 3.36, 23.48], [2.86, 3.45, 2.69], [4.77, 1.73, 3.57], [6.67, 0.06, 4.37], [2.88, 2.61, 5.24], [4.78, 0.93, 6.11], [4.79, 3.5, 6.9], [6.7, 1.81, 7.78], [4.81, 0.1, 8.63], [4.82, 2.68, 9.41], [6.68, 0.98, 10.32], [2.98, 3.62, 11.08], [4.84, 1.81, 11.89], [4.75, 4.25, 13.11], [4.71, 1.52, 14.27], [2.79, 3.24, 14.86], [6.6, 0.74, 15.85], [4.69, 2.46, 16.7], [2.8, 4.15, 17.51], [6.61, 1.62, 18.39], [4.71, 3.32, 19.26], [4.72, 0.76, 20.06], [2.83, 2.47, 20.93], [4.73, 4.18, 21.8], [4.74, 1.63, 22.59], [2.84, 3.36, 23.48], [0.96, 7.7, 2.68], [2.86, 5.98, 3.57], [4.77, 4.31, 4.37], [0.97, 6.86, 5.24], [2.88, 5.18, 6.1], [2.88, 7.74, 6.9], [4.79, 6.06, 7.77], [2.89, 4.37, 8.62], [2.88, 6.93, 9.45], [4.84, 5.22, 10.31], [1.03, 7.86, 11.34], [2.94, 6.02, 11.89], [3.0, 8.16, 13.25], [2.78, 5.76, 14.29], [0.89, 7.53, 14.93], [4.7, 4.97, 15.84], [2.8, 6.71, 16.71], [0.91, 8.4, 17.52], [4.71, 5.86, 18.39], [2.82, 7.57, 19.26], [2.82, 5.01, 20.05], [0.93, 6.72, 20.93], [2.83, 8.43, 21.8], [2.83, 5.88, 22.59], [0.94, 7.61, 23.48], [6.66, 3.45, 2.69], [8.57, 1.73, 3.57], [10.47, 0.05, 4.38], [6.68, 2.61, 5.23], [8.59, 0.93, 6.11], [8.59, 3.5, 6.91], [10.48, 1.81, 7.78], [8.6, 0.11, 8.64], [8.6, 2.69, 9.46], [10.49, 0.97, 10.35], [6.69, 3.5, 11.24], [8.62, 1.83, 11.92], [8.48, 4.17, 13.17], [8.48, 1.55, 14.29], [6.59, 3.29, 14.94], [10.4, 0.72, 15.82], [8.51, 2.46, 16.72], [6.58, 4.14, 17.54], [10.42, 1.61, 18.38], [8.52, 3.32, 19.26], [8.52, 0.76, 20.05], [6.63, 2.47, 20.93], [8.53, 4.18, 21.8], [8.54, 1.63, 22.59], [6.64, 3.36, 23.48], [4.76, 7.7, 2.68], [6.67, 5.98, 3.57], [8.57, 4.31, 4.37], [4.77, 6.86, 5.23], [6.68, 5.18, 6.11], [6.69, 7.74, 6.9], [8.6, 6.05, 7.81], [6.7, 4.36, 8.64], [6.71, 6.93, 9.45], [8.62, 5.2, 10.36], [4.8, 7.75, 11.24], [6.71, 6.05, 11.92], [6.62, 8.48, 13.12], [6.59, 5.81, 14.3], [4.75, 7.52, 15.0], [8.46, 4.96, 15.88], [6.62, 6.7, 16.74], [4.71, 8.4, 17.54], [8.52, 5.86, 18.4], [6.62, 7.57, 19.27], [6.62, 5.01, 20.06], [4.73, 6.72, 20.93], [6.63, 8.44, 21.8], [6.64, 5.88, 22.59], [4.74, 7.61, 23.48], [-0.19, 1.91, 12.36]]}, "run_times": ["search for forms and paths on the learned potential PET-MAD, 18 runs (107 to 151 atoms): 1 to 937 s each on 8 vCPUs (AMD EPYC, AMD EPYC 9755, Intel Xeon).", "search for forms and paths on the learned potential PET-MAD, 3 runs (149 to 151 atoms): 31 to 4,526 s each on 16 vCPUs (AMD EPYC 9755, Intel Xeon).", "force constants on the learned potential PET-MAD, from which DFT's optimiser starts, 7 runs (150 to 151 atoms): 41 to 146 s each on 8 vCPUs (AMD EPYC, AMD EPYC 9755, Intel Xeon).", "r²SCAN relaxations of forms, paths and saddles in the DFT code, 10 runs (150 to 151 atoms): 12 to 100 s each on one H100.", "r²SCAN single point, with a search for lower electronic states, in the DFT code, 16 runs (107 to 151 atoms): 34 to 76 s each on one H100.", "PBEsol stresses of the perfect crystal, for its lattice, in the DFT code (1 atoms): 6 s on 16 vCPUs (AMD EPYC).", "PBEsol single point, with a search for lower electronic states, in the DFT code, 5 runs (150 to 151 atoms): 26 to 39 s each on one H100.", "RPBE stresses of the perfect crystal, for its lattice, in the DFT code (1 atoms): 5 s on 16 vCPUs (AMD EPYC).", "RPBE single point, with a search for lower electronic states, in the DFT code, 5 runs (150 to 151 atoms): 27 to 28 s each on one H100.", "r²SCAN single point, with a search for lower electronic states, in the DFT code, 2 runs (108 to 150 atoms): 39 to 61 s each on one H200.", "PBEsol single point, with a search for lower electronic states, in the DFT code (150 atoms): 33 s on one H200.", "RPBE single point, with a search for lower electronic states, in the DFT code (150 atoms): 27 s on one H200.", "r²SCAN relaxations of forms, paths and saddles in the DFT code, 8 runs (107 to 109 atoms): 263 to 724 s each on 8 vCPUs (AMD EPYC 9755).", "PBEsol single point, with a search for lower electronic states, in the DFT code, 7 runs (107 to 109 atoms): 139 to 408 s each on 8 vCPUs (AMD EPYC, AMD EPYC 9755).", "RPBE single point, with a search for lower electronic states, in the DFT code, 7 runs (107 to 109 atoms): 259 to 715 s each on 8 vCPUs (AMD EPYC, AMD EPYC 9755)."]}